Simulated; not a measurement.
{"material": "amorphous Al₅₁Y₂₉Si₂₀ oxide", "family": "silicate, aluminate and oxynitride glasses", "design": {"Al": 51, "Mg": 0, "Sr": 0, "La": 0, "Y": 29, "Sc": 0, "Ta": 0, "Ti": 0, "nitrogen": 0}, "nominal_atomic_percent": {"Al": 19.61, "Y": 11.15, "Si": 7.69, "O": 61.54}, "method": "One small cell of this glass, which a learned potential quenched from the melt. r²SCAN in the DFT code relaxed the atoms without spin, in a cell whose volume the potential had set, and HSE06 was run on the result. A gap lies between a cell's highest filled and lowest empty levels at Γ, so tail and defect states count. The formation energy is from the elements' crystals and O₂ and N₂ molecules, with no correction. The quench is many orders of magnitude faster than any real melt's, and the glass has no hydrogen or pores, so a deposited film may be denser or lighter. This composition may crystallise or unmix when it is really melted.", "check_against_measurements": "None of these values has been checked against measurements.", "atoms_in_the_cell": {"Al": 15, "O": 48, "Si": 6, "Y": 9}, "shows_crystalline_order": false, "formation_energy_ev_per_atom": -3.304, "r2scan_gap_ev": 4.618, "hse06_gap_ev": 5.671, "relaxation": {"converged": true, "steps": 5, "energy_change_ev": -0.083, "largest_force_left_ev_per_angstrom": 0.047}, "structure_from_the_learned_potential": {"cubic_cell_side_angstrom": 10.018, "positions_angstrom": {"Al": [[7.176, 8.844, 1.085], [1.312, 0.381, 7.697], [9.142, 2.677, 8.286], [2.564, 6.46, 3.777], [0.909, 7.89, 6.116], [9.175, 5.947, 8.225], [2.723, 8.791, 2.149], [6.7, 0.877, 8.849], [6.491, 4.053, 8.385], [2.812, 2.79, 6.731], [0.436, 1.646, 5.54], [6.624, 7.061, 8.529], [5.917, 1.591, 1.639], [2.867, 9.533, 4.871], [5.794, 2.622, 5.516]], "O": [[8.078, 7.628, 7.628], [9.316, 1.713, 4.271], [8.506, 4.43, 3.373], [3.721, 7.444, 2.76], [6.234, 7.745, 0.097], [9.846, 6.673, 9.667], [5.394, 6.761, 7.388], [7.979, 9.946, 9.786], [3.208, 6.204, 9.444], [0.346, 4.539, 1.167], [3.631, 5.297, 4.565], [6.089, 3.865, 6.699], [9.514, 2.17, 9.941], [5.053, 4.369, 9.386], [7.184, 2.809, 1.939], [1.286, 7.845, 1.777], [4.404, 9.438, 5.622], [2.962, 4.98, 2.026], [1.452, 3.1, 5.535], [8.196, 8.073, 2.259], [6.198, 9.906, 7.558], [2.747, 0.096, 3.252], [6.867, 8.562, 5.35], [3.186, 9.246, 0.517], [1.557, 8.654, 7.541], [7.456, 5.472, 8.781], [2.547, 3.696, 9.793], [2.581, 1.586, 8.035], [7.809, 6.149, 5.419], [6.324, 5.41, 2.185], [4.065, 2.358, 5.571], [5.456, 1.247, 9.974], [9.366, 8.488, 5.383], [1.771, 2.65, 2.006], [9.444, 0.5, 1.839], [9.423, 4.23, 7.617], [2.198, 7.851, 4.927], [9.858, 1.438, 7.233], [0.707, 10.012, 9.451], [4.4, 2.236, 2.099], [7.373, 2.475, 8.477], [3.227, 4.359, 7.383], [0.9, 5.798, 3.795], [6.548, 1.062, 5.237], [0.219, 6.422, 6.769], [6.556, 0.063, 2.197], [1.602, 0.379, 5.775], [5.977, 3.701, 4.131]], "Si": [[8.093, 7.63, 5.995], [5.897, 9.76, 6.002], [1.874, 4.095, 1.219], [9.466, 0.561, 0.242], [6.962, 4.145, 2.901], [3.53, 4.722, 8.9]], "Y": [[3.338, 3.247, 3.645], [4.733, 6.356, 1.178], [9.508, 2.704, 2.244], [5.449, 5.738, 5.609], [8.224, 9.836, 3.719], [9.663, 6.494, 1.984], [1.652, 7.821, 9.553], [9.762, 4.816, 5.334], [3.232, 1.382, 0.31]]}}, "structure_relaxed_by_dft": {"cubic_cell_side_angstrom": 10.018, "positions_angstrom": {"Al": [[7.165, 8.847, 1.087], [1.302, 0.375, 7.691], [9.143, 2.671, 8.283], [2.566, 6.433, 3.786], [0.901, 7.864, 6.108], [9.196, 5.934, 8.23], [2.696, 8.789, 2.169], [6.698, 0.878, 8.85], [6.5, 4.077, 8.386], [2.809, 2.793, 6.734], [0.446, 1.641, 5.525], [6.629, 7.076, 8.521], [5.918, 1.597, 1.632], [2.861, 9.524, 4.872], [5.799, 2.635, 5.522]], "O": [[8.084, 7.647, 7.621], [9.322, 1.711, 4.257], [8.509, 4.438, 3.342], [3.71, 7.444, 2.768], [6.229, 7.751, 0.097], [9.852, 6.692, 9.663], [5.388, 6.759, 7.399], [7.976, 9.963, 9.804], [3.21, 6.186, 9.474], [0.366, 4.539, 1.154], [3.632, 5.28, 4.575], [6.123, 3.891, 6.69], [9.516, 2.163, 9.937], [5.061, 4.375, 9.375], [7.192, 2.804, 1.931], [1.264, 7.841, 1.768], [4.403, 9.443, 5.619], [2.948, 4.991, 2.045], [1.445, 3.103, 5.528], [8.187, 8.084, 2.263], [6.186, 9.914, 7.561], [2.721, 0.093, 3.263], [6.857, 8.571, 5.349], [3.185, 9.253, 0.55], [1.506, 8.651, 7.533], [7.473, 5.488, 8.79], [2.571, 3.684, 9.804], [2.569, 1.583, 8.039], [7.806, 6.162, 5.423], [6.309, 5.395, 2.194], [4.071, 2.37, 5.579], [5.453, 1.236, 9.976], [9.364, 8.466, 5.355], [1.784, 2.651, 2.003], [9.466, 0.503, 1.848], [9.426, 4.219, 7.619], [2.194, 7.844, 4.926], [9.851, 1.437, 7.22], [0.718, 10.006, 9.463], [4.402, 2.221, 2.094], [7.37, 2.48, 8.483], [3.223, 4.355, 7.388], [0.889, 5.798, 3.805], [6.546, 1.068, 5.244], [0.232, 6.393, 6.764], [6.551, 0.068, 2.199], [1.618, 0.392, 5.785], [5.983, 3.689, 4.121]], "Si": [[8.082, 7.644, 5.992], [5.891, 9.767, 5.998], [1.892, 4.096, 1.215], [9.471, 0.558, 0.249], [6.963, 4.134, 2.893], [3.536, 4.711, 8.899]], "Y": [[3.346, 3.253, 3.65], [4.713, 6.35, 1.189], [9.533, 2.721, 2.227], [5.464, 5.758, 5.608], [8.231, 9.823, 3.696], [9.65, 6.487, 1.961], [1.679, 7.821, 9.543], [9.75, 4.817, 5.328], [3.224, 1.372, 0.326]]}}, "run_times": ["a learned potential's quench at 7 K/ps in LAMMPS, 4 melts to a run, 4 runs (398 to 403 atoms): 3,004 to 3,805 s each on 4 vCPUs (AMD EPYC, Intel Xeon).", "a learned potential's quench of 6 small cells in LAMMPS (78 atoms): 220 s on 4 vCPUs (AMD EPYC).", "r²SCAN relaxation, 6 runs (78 atoms): 13 to 44 s each on 16 vCPUs (AMD EPYC).", "r²SCAN single point, 6 runs (78 atoms): 5 to 11 s each on 16 vCPUs (AMD EPYC).", "HSE06 single point, 6 runs (78 atoms): 15 to 39 s each on 16 vCPUs (AMD EPYC, Intel Xeon)."]}